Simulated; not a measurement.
{"series": "Paramagnetic pairs with Ti on a site of In in bixbyite In₂O₃, at the charge +2", "what_changes": "its partner (a small v is a vacancy)", "about": "These values are gathered from the members' own records, and the series may have further members that aren't given here. A pair of members is compared in the methods that have both. The methods disagree on it if two put it in opposite orders, each by more than any stated margin, and it's otherwise too close to tell if one is within that margin. Signs are counted likewise. A percentage is null where the mean size is within the margin. Agreement between methods doesn't show that they're right.", "quantities": [{"quantity": "the principal hyperfine coupling of ¹¹⁵In, for the shell and along the axis where it's largest in HSE06, in MHz", "methods_and_checks": ["These are calculated by DFT in VASP, in HSE06, a dielectric-dependent PBE0, r²SCAN and PBEsol, all at HSE06's static structure, with no spin–orbit coupling. Even in the hybrids, a small isotropic part can be off by tens of per cent or more for that reason, as each record's tests on radicals show. Each cell has one k-point. For the same spin density a coupling goes as 1/S. Against measured couplings, HSE06's median error in size was 7% for nuclei other than transition-metal guests' own, which passed our check, and 39% for those, which missed it: d³ and d⁵ ions were too small, and the d⁷ and d⁸ ions of Co, Ni and Cu too large."], "members": [{"member": "C_O, S = 1/2", "note": "on site 2 of In's 2 kinds (6 O at a mean 2.19 Å in the crystal)", "HSE06": 438.0, "DD-PBE0": 436.0, "r²SCAN": 412.0, "PBEsol": 434.0}, {"member": "O_i, S = 1/2", "note": "on site 2 of In's 2 kinds (6 O at a mean 2.19 Å in the crystal)", "HSE06": -21.0, "DD-PBE0": -20.5, "r²SCAN": -26.1, "PBEsol": -25.2}], "agreement": {"margin": 1.0, "all methods": {"on_each_member's_sign": {"agree": 2, "disagree": 0}, "on_each_pair's_order": {"agree": 1, "disagree": 0}}, "DD-PBE0 against HSE06": {"on_each_member's_sign": {"agree": 2, "disagree": 0}, "on_each_pair's_order": {"agree": 1, "disagree": 0}, "mean_difference": -0.75, "mean_absolute_difference_as_percent_of_the_mean_size": 0.5, "mean_absolute_difference_in_changes_between_members_as_percent_of_their_mean_size": 0.5}, "r²SCAN against HSE06": {"on_each_member's_sign": {"agree": 2, "disagree": 0}, "on_each_pair's_order": {"agree": 1, "disagree": 0}, "mean_difference": -15.6, "mean_absolute_difference_as_percent_of_the_mean_size": 6.8, "mean_absolute_difference_in_changes_between_members_as_percent_of_their_mean_size": 4.6}, "PBEsol against HSE06": {"on_each_member's_sign": {"agree": 2, "disagree": 0}, "on_each_pair's_order": {"agree": 1, "disagree": 0}, "mean_difference": -4.1, "mean_absolute_difference_as_percent_of_the_mean_size": 1.8, "mean_absolute_difference_in_changes_between_members_as_percent_of_their_mean_size": 0.0}}}, {"quantity": "the principal hyperfine coupling of ¹⁷O, for the shell and along the axis where it's largest in HSE06, in MHz", "methods_and_checks": ["These are calculated by DFT in VASP, in HSE06, a dielectric-dependent PBE0, r²SCAN and PBEsol, all at HSE06's static structure, with no spin–orbit coupling. Even in the hybrids, a small isotropic part can be off by tens of per cent or more for that reason, as each record's tests on radicals show. Each cell has one k-point. For the same spin density a coupling goes as 1/S. Against measured couplings, HSE06's median error in size was 7% for nuclei other than transition-metal guests' own, which passed our check, and 39% for those, which missed it: d³ and d⁵ ions were too small, and the d⁷ and d⁸ ions of Co, Ni and Cu too large."], "members": [{"member": "C_O, S = 1/2", "note": "on site 2 of In's 2 kinds (6 O at a mean 2.19 Å in the crystal)", "HSE06": -80.6, "DD-PBE0": -79.5, "r²SCAN": -88.7, "PBEsol": -64.1}, {"member": "O_i, S = 1/2", "note": "on site 2 of In's 2 kinds (6 O at a mean 2.19 Å in the crystal)", "HSE06": -235.0, "DD-PBE0": -231.0, "r²SCAN": -242.0, "PBEsol": -175.0}], "agreement": {"margin": 1.0, "all methods": {"on_each_member's_sign": {"agree": 2, "disagree": 0}, "on_each_pair's_order": {"agree": 1, "disagree": 0}}, "DD-PBE0 against HSE06": {"on_each_member's_sign": {"agree": 2, "disagree": 0}, "on_each_pair's_order": {"agree": 1, "disagree": 0}, "mean_difference": 2.55, "mean_absolute_difference_as_percent_of_the_mean_size": 1.6, "mean_absolute_difference_in_changes_between_members_as_percent_of_their_mean_size": 1.9}, "r²SCAN against HSE06": {"on_each_member's_sign": {"agree": 2, "disagree": 0}, "on_each_pair's_order": {"agree": 1, "disagree": 0}, "mean_difference": -7.55, "mean_absolute_difference_as_percent_of_the_mean_size": 4.8, "mean_absolute_difference_in_changes_between_members_as_percent_of_their_mean_size": 0.7}, "PBEsol against HSE06": {"on_each_member's_sign": {"agree": 2, "disagree": 0}, "on_each_pair's_order": {"agree": 1, "disagree": 0}, "mean_difference": 38.2, "mean_absolute_difference_as_percent_of_the_mean_size": 24.2, "mean_absolute_difference_in_changes_between_members_as_percent_of_their_mean_size": 28.2}}}]}